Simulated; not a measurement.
{"reaction": "Rh(C2H4)(acac) + HF → RhH(C2H4)(acac)F", "what": "Oxidative addition in the gas: the metal inserts into the F–H bond of HF.", "abbreviations": {"acac": "acetylacetonate, C5H7O2"}, "about": "One reaction of two uncharged molecules in the gas. The first is a precursor for atomic layer or chemical vapour deposition, a fragment of one or the product of its earlier exchanges, and the other a co-reactant, etchant, by-product or radical that it may meet. Such reactions run where doses overlap, and are only analogues of those on a surface. The reaction was listed by rule, so the same pair may react faster in another way, and its molecules may never have been made. Each is taken as a monomer, though some, such as BH3 and many of Al's, dimerise. Formulas show which atoms are joined, and no multiple bonds.", "method": {"program": "PySCF 2.15.1, in Gaussian basis sets with density fitting. Elements beyond Kr have scalar-relativistic core potentials, and lighter ones no relativity.", "search": "The learned potential OrbMol-v2 searched each molecule's shapes, conformers and spins. It sought the path from random guesses with the bonds half made, and by drawing the free molecules together, and followed each saddle down on both sides. Isomers of one complex are taken to interconvert freely.", "structures": "The lowest few forms of each molecule and the lowest path's saddles were relaxed in ωB97X-D3(BJ), in def2-TZVP with def2-SVP on C and H. So were that path's intermediates, and the reactants' complex and the deepest one where the potential binds them by over 34 kJ/mol, in one whole spin. That functional also gave the harmonic vibrations (by finite differences), the dipoles, the Mayer bond orders and the Hirshfeld charges, whose free atoms are spherical, spin-restricted Hartree–Fock ones.", "energies": "Single points on those structures in def2-TZVPD, with no counterpoise correction. ωB97M-V is the main method, and each molecule has the spin that is lowest in it. Open shells are unrestricted, and so is a singlet saddle, pair's complex or molecule with a partly filled d shell, where ωB97X-D3(BJ) finds that lower. Those states were tested for stability only in that functional, from which the others start. The d⁰ molecules of Cr, Ru and Os were tested too, unless a doubt says otherwise, but are taken as open shells only where all four functionals prefer that by 8 kJ/mol or more, since exact exchange favours it. Other singlet molecules are restricted and untested. r²SCAN has no exact exchange, and usually puts barriers too low. Spin–orbit coupling is left out, but for the levels of free O, OH and halogen atoms, which are from separate first-order PBE0 runs in our DFT code.", "thermal_terms": "Ideal gases at 1 bar, of rigid rotors with unscaled harmonic vibrations, each in one conformer. The entropy of modes under about 100 cm⁻¹ is damped by Grimme's formula. All the methods share these terms.", "rates": "Transition-state theory from the free reactants over each saddle, with Eckart's tunnelling. That is in series with their meeting, as hard spheres 5 Å across, and with the products' parting, by detailed balance with such a meeting (or for a single product, with its falling apart at kT/h). They're forward rates, in the limit of high pressure, with any complex in a steady state. An error of 10 kJ/mol changes one eightfold at 300 °C. The shared entropies' error can be tenfold too, and isn't in the spread."}, "known_errors": ["Against measurements on small molecules, ωB97M-V missed three of our five marks. Its reaction enthalpies are off by 7 kJ/mol on average (8%) in 27 cases with no transition metal, which passed, and by 20 (24%) in 14 with one, which missed. Its 16 rates of abstraction are off threefold on average, which passed. Its 12 other rates are off twentyfold, and their changes between like cases by 106%, which missed. The worst are its only two of transition metals: Ti(NMe2)4 with NH3 is ten million times too slow, for no known reason, and Fe(CO)4 with H2, which changes spin, 20,000 times too fast. Its 20 activation energies are off by 7 kJ/mol (42%), which missed. In that order CCSD(T), which lacks that Ti case, is off by 6%, 16%, elevenfold, eightfold and 21%. Four more cases have no calculated rate. Nearly all the rates are of silanes and germanes, and none is of Mo, W, Ru, Rh or Ir, nor of an exchange between centres, a silylation, an addition to an oxo or a transfer of O.", "In 47 random cases with a rate, most of them small, a separate search from other random starts gave one over ten times higher in 1 (2%), by 300,000 times, and over ten times lower in 2.", "DFT refines only the potential's lowest saddle for a stage, unless that fails. "], "molecules": {"Rh(C2H4)(acac)": {"spin": "singlet", "other_spins_over_it_kJ_mol": {"triplet": {"ωB97M-V": 33.1, "PW6B95-D3(BJ)": 39.2, "PBE0-D3(BJ)": 32.6, "r²SCAN-D4": 37.9}}, "charges_e": ["Rh +0.33"], "dipole_D": 1.58, "symmetry_number": 1}, "HF": {"spin": "singlet", "reacting_bonds": ["F–H 0.93 Å, order 0.97"], "charges_e": ["F -0.22"], "dipole_D": 1.9, "symmetry_number": 1}, "RhH(C2H4)(acac)F": {"spin": "singlet", "reacting_bonds": ["Rh–F 1.93 Å, order 0.69", "Rh–H 1.48 Å, order 0.95"], "charges_e": ["Rh +0.49"], "dipole_D": 5.23, "symmetry_number": 1}}, "the_parted_bond_in_the_product": "F–H 2.57 Å, order 0.00", "reaction_enthalpy_at_298_K_kJ_mol": {"ωB97M-V": -49.6, "PW6B95-D3(BJ)": -44.3, "PBE0-D3(BJ)": -47.2, "r²SCAN-D4": -84.7, "range": "40.4 kJ/mol, 72% of their mean size", "signs": "agree"}, "of_which_zero_point_kJ_mol": 6.5, "reaction_entropy_at_298_K_J_mol_K": -141.8, "ωB97M-V_reaction_free_energy_at_1_bar_kJ_mol": {"100 °C": 3.5, "200 °C": 17.9, "300 °C": 32.2, "400 °C": 46.4}, "paths": [{"whole_spin": "singlet", "tries": 312, "path": "The lowest found. A lower one may exist.", "stages": [{"saddle_between": "the reactants' complex and the product, by descents on the potential, whose saddle is like this one", "imaginary_mode_cm-1": "1060i", "enthalpy_over_the_free_reactants_at_298_K_kJ_mol": {"ωB97M-V": 12.6, "PW6B95-D3(BJ)": 13.1, "PBE0-D3(BJ)": 7.7, "r²SCAN-D4": -28.4, "range": "41.5 kJ/mol, 269% of their mean size", "signs": "differ"}, "of_which_zero_point_kJ_mol": 0.4, "entropy_at_298_K_J_mol_K": -143.4, "parting": ["F–H 1.37 Å, order 0.32"], "forming": ["Rh–F 2.04 Å, order 0.43", "Rh–H 1.54 Å, order 0.66"], "charge_on_the_first_reactants_atoms_e": 0.21, "structure_Å": "Rh 0.00 0.00 0.00; C -1.50 1.36 -0.69; H -2.06 0.84 -1.48; H -1.05 2.32 -0.96; C -1.72 1.05 0.65; H -1.40 1.74 1.44; H -2.46 0.29 0.93; C -1.72 -3.52 -1.68; H -1.32 -4.51 -1.94; H -2.14 -3.05 -2.58; H -2.54 -3.64 -0.96; C -0.66 -2.61 -1.09; O -1.10 -1.45 -0.78; C 0.65 -3.08 -0.94; H 0.85 -4.09 -1.28; C 1.72 -2.35 -0.38; C 3.07 -3.00 -0.27; H 3.38 -3.00 0.79; H 3.09 -4.03 -0.65; H 3.81 -2.39 -0.82; O 1.65 -1.17 0.07; F 1.14 1.58 0.60; H 0.83 1.12 -0.65"}], "lowest_complexes_found": [{"what": "the reactants' complex", "enthalpy_over_the_free_reactants_at_298_K_kJ_mol": {"ωB97M-V": -57.6, "PW6B95-D3(BJ)": -54.0, "PBE0-D3(BJ)": -52.9, "r²SCAN-D4": -63.9, "range": "11.0 kJ/mol, 19% of their mean size", "signs": "agree"}, "entropy_at_298_K_J_mol_K": -135.1, "parting": ["F–H 0.95 Å, order 0.88"], "forming": ["Rh–F 2.29 Å, order 0.24", "Rh–H 2.34 Å, order 0.00"], "charge_on_the_first_reactants_atoms_e": -0.05}]}], "rates": {"°C": [100, 200, 300, 400], "log10_rate_constant_cm3_per_molecule_and_s": {"ωB97M-V": [-15.4, -14.9, -14.6, -14.3], "PW6B95-D3(BJ)": [-15.4, -15.0, -14.6, -14.4], "PBE0-D3(BJ)": [-14.7, -14.4, -14.2, -14.0], "r²SCAN-D4": [-10.0, -10.6, -11.0, -11.3], "range": [5.4, 4.4, 3.6, 3.1]}, "ωB97M-V_log10_chance_per_collision": [-6.1, -5.7, -5.4, -5.2], "ωB97M-V_limited_at_300_°C_by": "a saddle", "ωB97M-V_tunnelling_factor_at_the_highest_saddle": [2.0, 1.6, 1.4, 1.3]}, "doubts": ["A single product has to lose its energy in collisions, so at a reactor's low pressure the rate can be far lower, or the product may fall apart in another way.", "Some of these results are doubtful; see the notes after them."], "notes_on_the_results": {"doubts": ["In ωB97X-D3(BJ) RhH(C2H4)(acac)F has a singlet form at least 20 kJ/mol lower, in which a new C–H bond has formed, so it may not last."]}, "run_times": ["search over shapes, conformers and spins, with the learned potential OrbMol-v2, 3 runs (2 to 23 atoms): 12 to 115 s each on 4 vCPUs (AMD EPYC, Intel Xeon).", "ωB97X-D3(BJ) relaxations and vibrations, and single points in four functionals, in PySCF, 2 runs (21 to 23 atoms): 4,251 to 4,312 s each on 8 vCPUs (AMD EPYC, Intel Xeon).", "ωB97X-D3(BJ) relaxations and vibrations, and single points in four functionals, in PySCF (2 atoms): 10 s on 4 vCPUs (AMD EPYC).", "search for a reaction's path, with the learned potential OrbMol-v2, 2 runs (23 atoms): 779 to 997 s each on 16 vCPUs (AMD EPYC, Intel Xeon).", "ωB97X-D3(BJ) saddle search and vibrations, and single points in four functionals, in PySCF (23 atoms): 2,210 s on 8 vCPUs (Intel Xeon).", "ωB97X-D3(BJ) relaxation of a complex, its vibrations, and single points in four functionals, in PySCF (23 atoms): 2,901 s on 8 vCPUs (AMD EPYC)."]}